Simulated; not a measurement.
{"material": "P6₃/mmc Ru(0001) on R-3c PrAlO₃(0001)", "family": "metals on semiconductors and insulators", "design": {"substrate": "PrAlO3", "film": "Ru", "fit": 1}, "method": "One abrupt interface between two stoichiometric slabs in vacuum, at 0 K, with the film strained to the substrate. Indices are on the axes of each space group's standard setting. Each crystal was relaxed beforehand in r²SCAN+rVV10 in VASP. The learned potential PET-MAD ranked its faces and endings, and with D3 chose the arrangement, and but for magnetic metals and some other magnets set the film's thinning and inner displacements and each slab's far face, which DFT holds as they are. r²SCAN+rVV10 in our DFT code (PAW, 480 eV, dipole correction) relaxed up to 6 Å on each side of the interface, and the same atoms of each slab alone, for up to three pairs of endings. The values are those of the pair with the highest work of separation less the cost of its two cuts, which is the potential's less what the bare slabs gain in DFT. Band edges are those of the unstrained bulk crystals in HSE06, plus any spin–orbit shift from r²SCAN in VASP, lined up by the atoms' potentials in each slab's middle, and followed to the interface along any field there.", "check_against_measurements": {"summary": "The barriers were compared with published measurements on 249 pairs, whatever face was measured and with a pair's two barriers related by its measured gap, and were 0.45 eV off for electrons and 0.53 for holes (root mean square), with the largest misses on wide gaps. Their differences between two substrates under one metal beat predicting none, though for electrons only narrowly without the gaps of over 5 eV, but those between two metals on one substrate didn't: they were 0.44 eV off against 0.38, though 70% of those measured at 0.2 eV or more had the right sign. The works were compared with those of 62 pairs, mostly from liquid drops on ceramics or glass and then raised by 28% (the median by which the solid metals' calculated surface energies exceed their liquids' measured surface tensions), and were 0.76 J/m² too high on average, most of all on nitrides, SiC and diamond, and their differences were worse than predicting none (1.04 against 0.54 J/m²). The dipole is unchecked. Where two metals' barriers were calculated to differ by 0.65 eV or more, the measured difference was typically a third of that, so a ranking of metals is the calculation's, and may not hold in real contacts. The 25 electron barriers that were calculated at 0.6 eV or less, with 1.5 eV or more for holes, were 0.5 eV too low on average. About a fifth of the library was added after this comparison: most of its magnets, ordered alloys and semimetals, every crystal of over 24 atoms, and those with Pr, Nd or a noble gas. Eleven electron barriers with those metals, seven of them Cr's, were then 0.77 eV off, or 0.43 without Cr on BN, which was 2.2 eV too low. Three more were stopped unfinished.", "properties": {"electron barrier": {"bar": "missed, with an error in a change of substrate of 0.63 eV, against a bar of 0.40 and 1.31 for predicting no change", "least_change_taken_as_resolved": "0.65 eV"}, "hole barrier": {"bar": "missed, with an error in a change of substrate of 0.80 eV, against a bar of 0.40 and 1.71 for predicting no change", "least_change_taken_as_resolved": "0.8 eV"}}, "failed": {"a barrier's change between two metals on one substrate": "an error of 0.44 eV, against a bar of 0.40 and 0.38 for predicting no change", "work of separation": "an error in a change of 1.04 J/m², against a bar of 0.45 and 0.54 for predicting no change"}}, "known_limit": "Against measurements of liquid metals on crystals with a gap, this method's works of separation did worse than predicting no change. They are those of ideal, clean faces, and can be many times the measured ones, above all on diamond, SiC and nitrides.", "warnings": ["The 4f electrons of Pr are held in the core, as for a trivalent atom, by pslibrary's PAW files with an added f projector that was set by agreement with VASP.", "In real PrAlO₃, 4f levels can lie inside this gap, which may then be narrower by over 1 eV, with a higher valence edge, and neither code has them.", "Nothing tests how far the two crystals would react in time, or whether this interface could be grown. Other faces, endings or oxygen contents can give very different values."], "caution": "Some of these results are doubtful; see the notes after them.", "substrate": {"formula": "PrAlO3", "space_group": "R-3c", "lattice_lengths_A": [5.335, 5.335, 12.949], "face": "(0001)", "cells_in_the_ending": 2, "outer_planes_before_relaxing": "PrO₃, Al₂ at 1.1 Å, Pr₂O₆ at 2.2 Å", "on_the_relaxed_bare_face": "each element's outermost atom lies at a depth of 0.0 Å for O, 0.3 Å for Pr and 1.4 Å for Al", "hse06_gap_eV": 5.44, "r2scan_rvv10_gap_without_spin_orbit_coupling_eV": 4.48, "spin_orbit_coupling_included": true, "bare_ionisation_energy_eV": 7.48, "bare_electron_affinity_eV": 2.04}, "film": {"formula": "Ru", "space_group": "P6_3/mmc", "lattice_lengths_A": [2.699, 2.699, 4.267], "face": "(0001)", "cells_in_the_ending": 1, "outer_planes_before_relaxing": "Ru, Ru at 2.1 Å", "note": "The lattice lengths are the unstrained crystal's, and the bare levels the strained film's.", "bare_work_function_eV": 5.18}, "fit": "8 cells of Ru(0001) on 2 of PrAlO₃(0001), with [11-20] along [2-1-10], in 49.3 Å² and 138 atoms; the film is strained by −1.2% and −1.2% in the plane and +0.7% along its normal", "values": {"electron_barrier_eV": 1.7, "hole_barrier_eV": 3.74, "work_of_separation_J_per_m2": 1.16, "shortest_distance_across_A": 2.14, "interface_dipole_eV": 1.44}, "standard_errors": {}, "definitions": {"electron_barrier_eV": "The substrate's conduction edge less the Fermi level.", "hole_barrier_eV": "The Fermi level less the substrate's valence edge.", "work_of_separation_J_per_m2": "The energy to part the interface into two relaxed slabs, with the film still strained.", "shortest_distance_across_A": "The shortest distance between an atom of the substrate and one of the film.", "interface_dipole_eV": "How far joining raises the film's levels against the substrate's, from where a common vacuum level puts them."}, "search": ["the learned potential PET-MAD, with D3's dispersion, relaxed 32 placings, and has a work of separation of 1.09 J/m² for this one", "PrAlO₃(0001) is made neutral by a partly filled outer plane, and ends, before relaxing and in 2 cells of its face, in PrO₃, Al₂ at 1.1 Å, Pr₂O₆ at 2.2 Å", "Ru ends, before relaxing and in one cell of its face, in Ru, Ru at 2.1 Å", "the potential has no spin, and was given La in place of Pr"], "other_endings": [], "bonding": "shortest distance across 2.14 Å (Ru–O, the film's atom first); contacts within 1.17 times their covalent radii and 0.7 Å of both atoms' shortest: Ru–O 6.1 per nm² at 2.14–2.18 Å, Ru–Pr 2.0 per nm² at 2.60 Å", "structure": {"cell_A": [[-2.667, 4.62, 0.0], [-8.002, -4.62, 0.0], [0.0, 0.0, 46.08]], "symbols": "Pr O O O Al Al Pr O O O Pr O O O Al Al Pr O O O Pr O O O Al Al Pr O O O Pr O O O Al Al Pr O O O Pr O O O Al Al Pr O O O Pr O O O Al Al Pr O O O Pr O O O Al Al Pr O O O Pr O O O Al Al Pr O O O Pr O O O Al Al O O Pr O Ru Ru Ru Ru Ru Ru Ru Ru Ru Ru Ru Ru Ru Ru Ru Ru Ru Ru Ru Ru Ru Ru Ru Ru Ru Ru Ru Ru Ru Ru Ru Ru Ru Ru Ru Ru Ru Ru Ru Ru Ru Ru Ru Ru Ru Ru Ru Ru", "substrate_atoms": 90, "positions_from_the_learned_potential_A": [[-5.31, -2.93, 7.05], [-9.28, -0.27, 7.35], [-6.57, -0.94, 7.21], [-5.92, 2.59, 6.79], [-5.37, 3.03, 8.33], [-8.03, -1.29, 8.23], [-10.63, -0.01, 9.21], [-4.14, -2.17, 9.26], [-6.77, -2.53, 9.19], [-7.74, -0.01, 9.46], [-5.37, -0.01, 9.3], [-9.31, -2.2, 9.22], [-4.1, 2.16, 9.19], [-2.51, -0.03, 9.13], [-5.36, -3.06, 10.38], [-2.64, 1.53, 10.19], [-2.62, -1.51, 11.47], [-9.27, 0.65, 11.46], [-6.57, 1.02, 11.48], [-5.56, -1.48, 11.39], [-8.05, -1.58, 11.42], [-3.92, 0.62, 11.37], [-1.28, 0.88, 11.41], [-2.81, 3.08, 11.38], [-8.0, -4.62, 12.49], [-5.35, 0.02, 12.5], [-5.33, -3.08, 13.6], [-1.44, -0.58, 13.6], [-4.11, -0.96, 13.6], [-5.11, 1.54, 13.6], [-2.67, 1.54, 13.6], [-6.78, -0.58, 13.6], [-9.45, -0.96, 13.6], [-7.78, -3.08, 13.6], [-5.33, 3.08, 14.68], [-8.0, -1.54, 14.68], [-10.67, -0.0, 15.76], [-6.56, 2.12, 15.76], [-3.89, 2.5, 15.76], [-2.89, -0.0, 15.76], [-5.33, -0.0, 15.76], [-9.23, -2.5, 15.76], [-6.56, -2.12, 15.76], [-8.22, 0.0, 15.76], [-8.0, 1.54, 16.84], [-2.67, 1.54, 16.84], [-5.33, 3.08, 17.92], [-6.78, -3.66, 17.92], [-1.44, 0.58, 17.92], [-2.45, 3.08, 17.92], [-8.0, -1.54, 17.92], [-4.11, 0.96, 17.92], [-6.78, 0.58, 17.92], [-5.11, -1.54, 17.92], [-10.67, -0.0, 18.99], [-5.33, -0.0, 18.99], [-8.0, 1.54, 20.07], [-3.89, 3.66, 20.07], [-9.23, -0.58, 20.07], [-8.22, -3.08, 20.07], [-2.67, 1.54, 20.07], [-6.56, -0.96, 20.07], [-3.89, -0.58, 20.07], [-5.56, 1.54, 20.07], [-5.32, 3.07, 21.17], [-8.01, -1.53, 21.17], [-7.96, -4.59, 22.23], [-4.08, -2.15, 22.32], [-6.73, -2.36, 22.3], [-7.9, 0.02, 22.25], [-5.38, -0.02, 22.18], [-9.4, -2.18, 22.24], [-4.1, 2.09, 22.23], [-2.44, -0.04, 22.28], [-5.37, -3.07, 23.44], [-2.64, 1.52, 23.28], [-5.34, 3.01, 24.43], [-9.35, 0.66, 24.4], [-6.61, 0.79, 24.35], [-5.45, -1.55, 24.63], [-7.99, -1.48, 24.47], [-3.87, 0.54, 24.41], [-1.2, 0.98, 24.48], [-2.88, 3.06, 24.3], [-2.63, 4.49, 25.44], [-5.36, 0.06, 25.35], [-1.38, -0.63, 26.49], [-5.14, 1.31, 26.54], [-2.7, 1.56, 26.4], [-9.37, -1.04, 26.42], [-5.32, -1.68, 39.29], [-6.66, -0.91, 37.22], [-5.32, -1.68, 35.06], [-6.66, -0.91, 32.92], [-5.33, -1.68, 30.77], [-6.66, -0.93, 28.65], [-5.32, 2.94, 39.29], [-3.99, -0.91, 37.22], [-5.32, 2.94, 35.06], [-3.99, -0.92, 32.93], [-5.31, 2.93, 30.73], [-4.02, -0.91, 28.72], [-6.66, 0.63, 39.29], [-7.99, 1.4, 37.22], [-6.66, 0.63, 35.06], [-7.99, 1.4, 32.92], [-6.65, 0.64, 30.74], [-8.0, 1.41, 28.69], [-3.99, 0.63, 39.29], [-5.32, 1.4, 37.22], [-3.99, 0.63, 35.06], [-5.34, 1.41, 32.94], [-4.04, 0.62, 30.82], [-5.32, 1.39, 28.63], [-1.32, 0.63, 39.29], [-2.66, 1.4, 37.22], [-1.32, 0.63, 35.06], [-2.66, 1.41, 32.93], [-1.29, 0.6, 30.84], [-2.65, 1.37, 28.91], [-9.32, 0.63, 39.29], [-7.99, -3.22, 37.22], [-9.33, 0.63, 35.06], [-7.98, -3.21, 32.94], [-9.32, 0.62, 30.75], [-7.98, -3.21, 28.72], [-2.66, 2.94, 39.29], [-3.99, 3.71, 37.22], [-2.66, 2.94, 35.06], [-3.99, 3.7, 32.95], [-2.66, 3.0, 30.79], [-4.01, 3.77, 28.63], [-7.99, -1.68, 39.29], [-9.33, -0.91, 37.22], [-7.99, -1.68, 35.06], [-9.32, -0.9, 32.93], [-8.0, -1.66, 30.75], [-9.3, -0.9, 28.58]], "relaxed_positions_A": [[-5.31, -2.93, 7.05], [-9.28, -0.27, 7.35], [-6.57, -0.94, 7.21], [-5.92, 2.59, 6.79], [-5.37, 3.03, 8.33], [-8.03, -1.29, 8.23], [-10.63, -0.01, 9.21], [-4.14, -2.17, 9.26], [-6.77, -2.53, 9.19], [-7.74, -0.01, 9.46], [-5.37, -0.01, 9.3], [-9.31, -2.2, 9.22], [-4.1, 2.16, 9.19], [-2.51, -0.03, 9.13], [-5.36, -3.06, 10.38], [-2.64, 1.53, 10.19], [-2.62, -1.51, 11.47], [-9.27, 0.65, 11.46], [-6.57, 1.02, 11.48], [-5.56, -1.48, 11.39], [-8.05, -1.58, 11.42], [-3.92, 0.62, 11.37], [-1.28, 0.88, 11.41], [-2.81, 3.08, 11.38], [-8.0, -4.62, 12.49], [-5.35, 0.02, 12.5], [-5.33, -3.08, 13.6], [-1.44, -0.58, 13.6], [-4.11, -0.96, 13.6], [-5.11, 1.54, 13.6], [-2.67, 1.54, 13.6], [-6.78, -0.58, 13.6], [-9.45, -0.96, 13.6], [-7.78, -3.08, 13.6], [-5.33, 3.08, 14.68], [-8.0, -1.54, 14.68], [-10.67, 0.0, 15.76], [-6.56, 2.12, 15.76], [-3.89, 2.5, 15.76], [-2.89, 0.0, 15.76], [-5.33, 0.0, 15.76], [-9.23, -2.5, 15.76], [-6.56, -2.12, 15.76], [-8.22, 0.0, 15.76], [-8.0, 1.54, 16.84], [-2.67, 1.54, 16.84], [-5.33, 3.08, 17.92], [-6.78, -3.66, 17.92], [-1.44, 0.58, 17.92], [-2.45, 3.08, 17.92], [-8.0, -1.54, 17.92], [-4.11, 0.96, 17.92], [-6.78, 0.58, 17.92], [-5.11, -1.54, 17.92], [-10.67, 0.0, 18.99], [-5.33, 0.0, 18.99], [-8.0, 1.54, 20.07], [-3.89, 3.66, 20.07], [-9.23, -0.58, 20.07], [-8.22, -3.08, 20.07], [-2.67, 1.54, 20.07], [-6.56, -0.96, 20.07], [-3.89, -0.58, 20.07], [-5.56, 1.54, 20.07], [-5.32, 3.07, 21.18], [-8.01, -1.53, 21.15], [-7.97, -4.58, 22.22], [-4.11, -2.12, 22.3], [-6.75, -2.41, 22.26], [-7.84, 0.03, 22.22], [-5.37, -0.03, 22.2], [-9.43, -2.13, 22.21], [-4.12, 2.04, 22.21], [-2.4, -0.02, 22.24], [-5.36, -3.06, 23.41], [-2.65, 1.52, 23.25], [-5.37, 2.98, 24.47], [-9.33, 0.6, 24.33], [-6.58, 0.83, 24.34], [-5.51, -1.53, 24.56], [-7.98, -1.46, 24.39], [-3.86, 0.48, 24.39], [-1.16, 1.04, 24.42], [-2.94, 3.07, 24.26], [-2.63, 4.5, 25.38], [-5.37, 0.05, 25.4], [-1.4, -0.57, 26.43], [-5.08, 1.44, 26.44], [-2.67, 1.58, 26.29], [-9.39, -1.04, 26.36], [-5.29, -1.63, 39.26], [-6.63, -0.86, 37.19], [-5.29, -1.63, 35.03], [-6.62, -0.86, 32.86], [-5.3, -1.62, 30.71], [-6.61, -0.88, 28.62], [-5.29, 2.99, 39.26], [-3.96, -0.86, 37.19], [-5.29, 2.99, 35.03], [-3.94, -0.88, 32.88], [-5.29, 2.98, 30.69], [-3.99, -0.85, 28.67], [-6.63, 0.68, 39.26], [-7.96, 1.45, 37.19], [-6.63, 0.68, 35.03], [-7.95, 1.45, 32.85], [-6.63, 0.67, 30.71], [-7.98, 1.46, 28.66], [-3.96, 0.68, 39.26], [-5.29, 1.45, 37.19], [-3.96, 0.68, 35.03], [-5.3, 1.46, 32.87], [-4.0, 0.65, 30.77], [-5.3, 1.44, 28.57], [-1.29, 0.68, 39.26], [-2.63, 1.45, 37.19], [-1.29, 0.68, 35.03], [-2.62, 1.45, 32.87], [-1.26, 0.66, 30.8], [-2.62, 1.42, 28.89], [-9.29, 0.68, 39.26], [-7.96, -3.17, 37.19], [-9.29, 0.68, 35.03], [-7.94, -3.16, 32.88], [-9.29, 0.67, 30.71], [-7.95, -3.15, 28.68], [-2.63, 2.99, 39.26], [-3.96, 3.76, 37.19], [-2.63, 2.99, 35.03], [-3.97, 3.75, 32.89], [-2.62, 3.03, 30.77], [-3.99, 3.83, 28.59], [-7.96, -1.63, 39.26], [-9.29, -0.86, 37.19], [-7.96, -1.63, 35.03], [-9.27, -0.86, 32.87], [-7.96, -1.63, 30.7], [-9.28, -0.87, 28.53]], "largest_force_eV_per_A": 0.074}, "notes_on_the_results": {"warnings": ["PrAlO₃'s bare levels, and so the dipole, are those of its partly filled plane, and may be far from a real surface's. So may the line-up, where the crystals hardly bond."]}, "run_times": ["structure search with the learned potential PET-MAD and D3 (138 atoms): 411 s on 16 vCPUs (AMD EPYC).", "r²SCAN+rVV10 potentials and edges of a bulk crystal in our DFT code (10 atoms): 10 s on 16 vCPUs (AMD EPYC).", "HSE06 band edges of a bulk crystal in our DFT code (10 atoms): 59 s on 16 vCPUs (AMD EPYC).", "r²SCAN+rVV10 relaxation of a slab in our DFT code, 3 runs (48 to 138 atoms): 98 to 1,322 s each on 16 vCPUs (Intel Xeon).", "r²SCAN+rVV10 single point of a slab in our DFT code, 3 runs (48 to 138 atoms): 83 to 450 s each on 16 vCPUs (AMD EPYC, Intel Xeon)."]}